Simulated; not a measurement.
{"material": "Pm-3m ZrRh₃(100) on C2/m Sc₂Si₂O₇(110)", "family": "metals on semiconductors and insulators", "design": {"substrate": "Sc2Si2O7", "film": "ZrRh3", "fit": 1}, "method": "One abrupt interface between two stoichiometric slabs in vacuum, at 0 K, with the film strained to the substrate. Indices are on the axes of each space group's standard setting. Each crystal was relaxed beforehand in r²SCAN+rVV10 in VASP. The learned potential PET-MAD ranked its faces and endings, and with D3 chose the arrangement, and but for magnetic metals and some other magnets set the film's thinning and inner displacements and each slab's far face, which DFT holds as they are. r²SCAN+rVV10 in our DFT code (PAW, 480 eV, dipole correction) relaxed up to 6 Å on each side of the interface, and the same atoms of each slab alone, for up to three pairs of endings. The values are those of the pair with the highest work of separation less the cost of its two cuts, which is the potential's less what the bare slabs gain in DFT. Band edges are those of the unstrained bulk crystals in HSE06, plus any spin–orbit shift from r²SCAN in VASP, lined up by the atoms' potentials in each slab's middle, and followed to the interface along any field there.", "check_against_measurements": {"summary": "The barriers were compared with published measurements on 249 pairs, whatever face was measured and with a pair's two barriers related by its measured gap, and were 0.45 eV off for electrons and 0.53 for holes (root mean square), with the largest misses on wide gaps. Their differences between two substrates under one metal beat predicting none, though for electrons only narrowly without the gaps of over 5 eV, but those between two metals on one substrate didn't: they were 0.44 eV off against 0.38, though 70% of those measured at 0.2 eV or more had the right sign. The works were compared with those of 62 pairs, mostly from liquid drops on ceramics or glass and then raised by 28% (the median by which the solid metals' calculated surface energies exceed their liquids' measured surface tensions), and were 0.76 J/m² too high on average, most of all on nitrides, SiC and diamond, and their differences were worse than predicting none (1.04 against 0.54 J/m²). The dipole is unchecked. Where two metals' barriers were calculated to differ by 0.65 eV or more, the measured difference was typically a third of that, so a ranking of metals is the calculation's, and may not hold in real contacts. The 25 electron barriers that were calculated at 0.6 eV or less, with 1.5 eV or more for holes, were 0.5 eV too low on average. About a fifth of the library was added after this comparison: most of its magnets, ordered alloys and semimetals, every crystal of over 24 atoms, and those with Pr, Nd or a noble gas. Eleven electron barriers with those metals, seven of them Cr's, were then 0.77 eV off, or 0.43 without Cr on BN, which was 2.2 eV too low. Three more were stopped unfinished.", "properties": {"electron barrier": {"bar": "missed, with an error in a change of substrate of 0.63 eV, against a bar of 0.40 and 1.31 for predicting no change", "least_change_taken_as_resolved": "0.65 eV"}, "hole barrier": {"bar": "missed, with an error in a change of substrate of 0.80 eV, against a bar of 0.40 and 1.71 for predicting no change", "least_change_taken_as_resolved": "0.8 eV"}}, "failed": {"a barrier's change between two metals on one substrate": "an error of 0.44 eV, against a bar of 0.40 and 0.38 for predicting no change", "work of separation": "an error in a change of 1.04 J/m², against a bar of 0.45 and 0.54 for predicting no change"}}, "known_limit": "Against measurements of liquid metals on crystals with a gap, this method's works of separation did worse than predicting no change. They are those of ideal, clean faces, and can be many times the measured ones, above all on diamond, SiC and nitrides.", "warnings": ["Nothing tests how far the two crystals would react in time, or whether this interface could be grown. Other faces, endings or oxygen contents can give very different values."], "substrate": {"formula": "Sc2Si2O7", "space_group": "C2/m", "lattice_lengths_A": [6.513, 8.496, 4.681], "face": "(110)", "cells_in_the_ending": 1, "outer_planes_before_relaxing": "O₂, Sc at 0.4 Å, Si at 0.9 Å, O at 1.6 Å", "on_the_relaxed_bare_face": "each element's outermost atom lies at a depth of 0.0 Å for O, 0.7 Å for Sc and 0.9 Å for Si", "hse06_gap_eV": 6.39, "r2scan_rvv10_gap_without_spin_orbit_coupling_eV": 4.94, "spin_orbit_coupling_included": false, "bare_ionisation_energy_eV": 8.66, "bare_electron_affinity_eV": 2.27}, "film": {"formula": "ZrRh3", "space_group": "Pm-3m", "lattice_lengths_A": [3.922, 3.922, 3.922], "face": "(100)", "cells_in_the_ending": 1, "outer_planes_before_relaxing": "ZrRh, Rh₂ at 2.0 Å", "on_the_relaxed_bare_face": "each element's outermost atom lies at a depth of 0.0 Å for Rh and 0.1 Å for Zr", "note": "The lattice lengths are the unstrained crystal's, and the bare levels the strained film's.", "bare_work_function_eV": 4.59}, "fit": "5 cells of ZrRh₃(100) on 3 of Sc₂Si₂O₇(110), with [011] along [1-10], in 74.5 Å² and 192 atoms; the film is strained by +1.9% and −5.0% in the plane and +1.9% along its normal", "values": {"electron_barrier_eV": 1.63, "hole_barrier_eV": 4.76, "work_of_separation_J_per_m2": 1.52, "shortest_distance_across_A": 2.15, "interface_dipole_eV": 0.69}, "standard_errors": {}, "definitions": {"electron_barrier_eV": "The substrate's conduction edge less the Fermi level.", "hole_barrier_eV": "The Fermi level less the substrate's valence edge.", "work_of_separation_J_per_m2": "The energy to part the interface into two relaxed slabs, with the film still strained.", "shortest_distance_across_A": "The shortest distance between an atom of the substrate and one of the film.", "interface_dipole_eV": "How far joining raises the film's levels against the substrate's, from where a common vacuum level puts them."}, "search": ["the learned potential PET-MAD, with D3's dispersion, relaxed 32 placings of 2 pairs of endings, and has a work of separation of 1.65 J/m² for this one", "Sc₂Si₂O₇ ends, before relaxing and in one cell of its face, in O₂, Sc at 0.4 Å, Si at 0.9 Å, O at 1.6 Å", "ZrRh₃ ends, before relaxing and in one cell of its face, in ZrRh, Rh₂ at 2.0 Å"], "other_endings": ["in the same DFT with ZrRh₃ ending in Rh₂, ZrRh at 2.0 Å, which ranks 0.36 J/m² behind: electron barrier 2.04 eV, hole barrier 4.34 eV, dipole +0.49 eV and work of separation 1.14 J/m², with a bare work function of 4.80 eV for ZrRh₃ and Rh–O nearest across (its joined cell's furthest atom, of O, moved 0.73 Å)"], "bonding": "shortest distance across 2.15 Å (Rh–O, the film's atom first); contacts within 1.17 times their covalent radii and 0.7 Å of both atoms' shortest: Rh–O 1.3 per nm² at 2.15 Å, Zr–O 6.7 per nm² at 2.21–2.56 Å, Rh–Sc 2.7 per nm² at 2.64–2.73 Å", "structure": {"cell_A": [[-0.717, 5.304, 0.0], [-14.043, 0.0, 0.0], [0.0, 0.0, 44.8]], "symbols": "O O Sc Si O O O Si Sc O O O O Sc Si O O O Si Sc O O O O Sc Si O O O Si Sc O O O O Sc Si O O O Si Sc O O O O Sc Si O O O Si Sc O O O O Sc Si O O O Si Sc O O O O Sc Si O O O Si Sc O O O O Sc Si O O O Si Sc O O O O Sc Si O O O Si Sc O O O O Sc Si O O O Si Sc O O O O Sc Si O O O Si Sc O O O O Sc Si O O O Si Sc O O Rh Rh Zr Rh Rh Rh Zr Rh Rh Rh Zr Rh Rh Rh Zr Rh Rh Rh Zr Rh Rh Rh Zr Rh Rh Rh Zr Rh Rh Rh Zr Rh Rh Rh Zr Rh Rh Rh Zr Rh Rh Rh Zr Rh Rh Rh Zr Rh Rh Rh Zr Rh Rh Rh Zr Rh Rh Rh Zr Rh", "substrate_atoms": 132, "positions_from_the_learned_potential_A": [[-6.74, 0.29, 7.0], [-9.76, 2.59, 6.77], [-8.34, 3.84, 7.44], [-5.98, 1.57, 7.65], [-7.08, 2.56, 8.41], [-5.01, 1.01, 8.85], [-8.98, 4.14, 9.3], [-9.15, 0.02, 9.99], [-7.57, 2.89, 10.43], [-6.45, 4.66, 10.77], [-8.23, 0.98, 10.94], [-6.17, 2.13, 11.92], [-8.7, 3.8, 11.93], [-6.83, 0.2, 12.36], [-5.24, 3.16, 12.79], [-6.17, 4.28, 13.53], [-9.17, 2.3, 13.93], [-7.49, 0.33, 14.33], [-8.42, 1.45, 15.07], [-6.83, 4.41, 15.5], [-4.96, 0.81, 15.93], [-7.49, 2.48, 15.94], [-5.45, 3.63, 17.01], [-7.99, 5.3, 17.01], [-6.11, 1.7, 17.44], [-9.2, 4.66, 17.88], [-9.42, 0.47, 18.62], [-8.45, 3.8, 19.02], [-6.78, 1.83, 19.42], [-7.7, 2.95, 20.16], [-5.4, 0.61, 20.59], [-8.93, 2.31, 21.01], [-6.77, 3.98, 21.03], [-9.36, 5.18, 21.94], [-6.56, 1.54, 22.13], [-5.36, 3.19, 22.5], [-7.83, 0.9, 22.92], [-8.8, 1.99, 23.7], [-7.82, 5.27, 24.03], [-6.09, 3.3, 24.49], [-7.07, 4.41, 25.14], [-9.73, 2.57, 25.51], [-8.18, 3.69, 26.08], [-5.45, 0.1, 26.04], [-2.05, 0.29, 7.0], [-5.08, 2.59, 6.77], [-3.65, 3.84, 7.44], [-1.3, 1.57, 7.65], [-2.4, 2.56, 8.41], [-0.33, 1.01, 8.85], [-4.29, 4.14, 9.3], [-4.47, 0.02, 9.99], [-2.88, 2.89, 10.43], [-1.77, 4.66, 10.77], [-3.55, 0.98, 10.94], [-1.49, 2.13, 11.92], [-4.02, 3.8, 11.93], [-2.15, 0.2, 12.36], [-0.56, 3.16, 12.79], [-1.49, 4.28, 13.53], [-4.49, 2.3, 13.93], [-2.81, 0.33, 14.33], [-3.74, 1.45, 15.07], [-2.15, 4.41, 15.5], [-0.28, 0.81, 15.93], [-2.81, 2.48, 15.94], [-0.77, 3.63, 17.01], [-3.3, 5.3, 17.01], [-1.43, 1.7, 17.44], [-4.52, 4.66, 17.88], [-4.74, 0.47, 18.62], [-3.77, 3.8, 19.02], [-2.1, 1.83, 19.42], [-3.02, 2.95, 20.16], [-0.72, 0.61, 20.59], [-4.22, 2.29, 21.04], [-2.09, 3.96, 21.04], [-4.73, 5.12, 22.09], [-1.82, 1.43, 22.24], [-0.71, 3.2, 22.55], [-3.09, 0.78, 23.03], [-4.02, 1.91, 23.75], [-3.24, 5.09, 24.19], [-1.21, 3.42, 24.6], [-2.29, 4.42, 25.32], [-4.86, 2.09, 25.66], [-3.29, 3.44, 26.2], [-0.71, 0.33, 26.01], [-11.42, 0.29, 7.0], [-0.4, 2.59, 6.77], [-13.02, 3.84, 7.44], [-10.66, 1.57, 7.65], [-11.77, 2.56, 8.41], [-9.69, 1.01, 8.85], [-13.66, 4.14, 9.3], [-13.83, 0.02, 9.99], [-12.25, 2.89, 10.43], [-11.13, 4.66, 10.77], [-12.91, 0.98, 10.94], [-10.85, 2.13, 11.92], [-13.38, 3.8, 11.93], [-11.51, 0.2, 12.36], [-9.92, 3.16, 12.79], [-10.85, 4.28, 13.53], [-13.85, 2.3, 13.93], [-12.17, 0.33, 14.33], [-13.1, 1.45, 15.07], [-11.51, 4.41, 15.5], [-9.64, 0.81, 15.93], [-12.17, 2.48, 15.94], [-10.13, 3.63, 17.01], [-12.67, 5.3, 17.01], [-10.8, 1.7, 17.44], [-13.89, 4.66, 17.88], [-14.1, 0.47, 18.62], [-13.14, 3.8, 19.02], [-11.46, 1.83, 19.42], [-12.39, 2.95, 20.16], [-10.08, 0.61, 20.59], [-13.6, 2.3, 21.03], [-11.48, 3.98, 21.04], [-14.09, 5.14, 22.16], [-11.17, 1.43, 22.23], [-10.05, 3.27, 22.39], [-12.49, 0.89, 23.02], [-13.31, 2.12, 23.67], [-12.0, 0.1, 24.38], [-10.42, 4.07, 24.23], [-11.5, 4.78, 25.21], [-13.89, 2.28, 25.72], [-11.92, 3.4, 26.01], [-10.08, 0.63, 26.13], [-1.98, 3.98, 38.03], [-4.72, 3.45, 38.02], [-3.18, 2.39, 36.13], [-3.53, 5.04, 36.14], [-1.99, 3.98, 34.15], [-4.72, 3.45, 34.14], [-3.18, 2.41, 32.18], [-3.55, 5.06, 32.17], [-1.99, 4.03, 30.18], [-4.74, 3.52, 30.17], [-3.08, 2.57, 28.23], [-3.59, 5.23, 28.27], [-4.36, 0.8, 38.03], [-7.1, 0.27, 38.02], [-6.27, 4.51, 36.13], [-5.91, 1.86, 36.14], [-4.37, 0.8, 34.15], [-7.1, 0.27, 34.14], [-6.28, 4.52, 32.17], [-5.92, 1.87, 32.16], [-4.37, 0.87, 30.19], [-7.08, 0.23, 30.12], [-6.23, 4.63, 28.15], [-5.86, 1.98, 28.24], [-10.55, 5.04, 38.03], [-13.29, 4.51, 38.02], [-11.75, 3.45, 36.13], [-11.39, 0.8, 36.14], [-10.56, 5.04, 34.15], [-13.29, 4.51, 34.14], [-11.75, 3.42, 32.17], [-11.36, 0.78, 32.16], [-10.54, 4.97, 30.12], [-13.28, 4.5, 30.19], [-11.79, 3.43, 28.2], [-11.52, 0.8, 28.17], [-7.46, 2.92, 38.03], [-10.2, 2.39, 38.02], [-8.65, 1.33, 36.13], [-9.01, 3.98, 36.14], [-7.46, 2.92, 34.15], [-10.2, 2.39, 34.14], [-8.64, 1.31, 32.16], [-9.01, 3.96, 32.15], [-7.48, 2.89, 30.17], [-10.18, 2.33, 30.14], [-8.73, 1.1, 28.25], [-8.98, 3.74, 28.1], [-12.93, 1.86, 38.03], [-1.63, 1.33, 38.02], [-0.08, 0.27, 36.13], [-0.44, 2.92, 36.14], [-12.93, 1.86, 34.15], [-1.63, 1.33, 34.14], [-0.07, 0.28, 32.19], [-0.43, 2.92, 32.15], [-12.91, 1.82, 30.18], [-1.62, 1.35, 30.2], [-0.14, 0.21, 28.13], [-0.39, 2.88, 28.29]], "relaxed_positions_A": [[-6.74, 0.29, 7.0], [-9.76, 2.59, 6.77], [-8.34, 3.84, 7.44], [-5.98, 1.57, 7.65], [-7.08, 2.56, 8.41], [-5.01, 1.01, 8.85], [-8.98, 4.14, 9.3], [-9.15, 0.02, 9.99], [-7.57, 2.89, 10.43], [-6.45, 4.66, 10.77], [-8.23, 0.98, 10.94], [-6.17, 2.13, 11.92], [-8.7, 3.8, 11.93], [-6.83, 0.2, 12.36], [-5.24, 3.16, 12.79], [-6.17, 4.28, 13.53], [-9.17, 2.3, 13.93], [-7.49, 0.33, 14.33], [-8.42, 1.45, 15.07], [-6.83, 4.41, 15.5], [-4.96, 0.81, 15.93], [-7.49, 2.48, 15.94], [-5.45, 3.63, 17.01], [-7.99, 5.3, 17.01], [-6.11, 1.7, 17.44], [-9.2, 4.66, 17.88], [-9.42, 0.47, 18.62], [-8.45, 3.8, 19.02], [-6.78, 1.83, 19.42], [-7.7, 2.95, 20.16], [-5.4, 0.61, 20.59], [-8.94, 2.31, 20.99], [-6.77, 3.98, 21.02], [-9.36, 5.18, 21.92], [-6.57, 1.54, 22.1], [-5.35, 3.18, 22.52], [-7.82, 0.89, 22.92], [-8.8, 1.96, 23.68], [-7.8, 5.24, 23.99], [-6.1, 3.25, 24.46], [-7.08, 4.37, 25.11], [-9.76, 2.54, 25.51], [-8.2, 3.65, 26.02], [-5.44, 0.04, 26.02], [-2.05, 0.29, 7.0], [-5.08, 2.59, 6.77], [-3.65, 3.84, 7.44], [-1.3, 1.57, 7.65], [-2.4, 2.56, 8.41], [-0.33, 1.01, 8.85], [-4.29, 4.14, 9.3], [-4.47, 0.02, 9.99], [-2.88, 2.89, 10.43], [-1.77, 4.66, 10.77], [-3.55, 0.98, 10.94], [-1.49, 2.13, 11.92], [-4.02, 3.8, 11.93], [-2.15, 0.2, 12.36], [-0.56, 3.16, 12.79], [-1.49, 4.28, 13.53], [-4.49, 2.3, 13.93], [-2.81, 0.33, 14.33], [-3.74, 1.45, 15.07], [-2.15, 4.41, 15.5], [-0.28, 0.81, 15.93], [-2.81, 2.48, 15.94], [-0.77, 3.63, 17.01], [-3.3, 5.3, 17.01], [-1.43, 1.7, 17.44], [-4.52, 4.66, 17.88], [-4.74, 0.47, 18.62], [-3.77, 3.8, 19.02], [-2.1, 1.83, 19.42], [-3.02, 2.95, 20.16], [-0.72, 0.61, 20.59], [-4.23, 2.29, 21.02], [-2.08, 3.96, 21.02], [-4.74, 5.12, 22.07], [-1.84, 1.43, 22.21], [-0.71, 3.2, 22.56], [-3.1, 0.78, 23.02], [-4.02, 1.92, 23.74], [-3.24, 5.07, 24.15], [-1.24, 3.41, 24.58], [-2.3, 4.42, 25.3], [-4.89, 2.05, 25.71], [-3.3, 3.49, 26.23], [-0.71, 0.33, 25.99], [-11.42, 0.29, 7.0], [-0.4, 2.59, 6.77], [-13.02, 3.84, 7.44], [-10.66, 1.57, 7.65], [-11.77, 2.56, 8.41], [-9.69, 1.01, 8.85], [-13.66, 4.14, 9.3], [-13.83, 0.02, 9.99], [-12.25, 2.89, 10.43], [-11.13, 4.66, 10.77], [-12.91, 0.98, 10.94], [-10.85, 2.13, 11.92], [-13.38, 3.8, 11.93], [-11.51, 0.2, 12.36], [-9.92, 3.16, 12.79], [-10.85, 4.28, 13.53], [-13.85, 2.3, 13.93], [-12.17, 0.33, 14.33], [-13.1, 1.45, 15.07], [-11.51, 4.41, 15.5], [-9.64, 0.81, 15.93], [-12.17, 2.48, 15.94], [-10.13, 3.63, 17.01], [-12.67, 5.3, 17.01], [-10.8, 1.7, 17.44], [-13.89, 4.66, 17.88], [-14.1, 0.47, 18.62], [-13.14, 3.8, 19.02], [-11.46, 1.83, 19.42], [-12.39, 2.95, 20.16], [-10.08, 0.61, 20.59], [-13.6, 2.3, 21.02], [-11.46, 3.97, 21.02], [-14.1, 5.15, 22.15], [-11.18, 1.44, 22.21], [-10.04, 3.27, 22.4], [-12.49, 0.9, 23.01], [-13.31, 2.13, 23.66], [-12.0, 0.09, 24.37], [-10.44, 4.04, 24.22], [-11.51, 4.76, 25.21], [-13.91, 2.3, 25.74], [-11.92, 3.39, 26.03], [-10.09, 0.6, 26.14], [-1.94, 3.97, 38.03], [-4.68, 3.44, 38.01], [-3.13, 2.39, 36.13], [-3.49, 5.04, 36.14], [-1.94, 3.98, 34.15], [-4.68, 3.44, 34.13], [-3.13, 2.4, 32.14], [-3.5, 5.05, 32.18], [-1.95, 4.0, 30.15], [-4.68, 3.51, 30.16], [-3.04, 2.57, 28.21], [-3.56, 5.22, 28.17], [-4.32, 0.79, 38.03], [-7.06, 0.26, 38.01], [-6.23, 4.51, 36.13], [-5.87, 1.85, 36.14], [-4.32, 0.79, 34.15], [-7.06, 0.26, 34.13], [-6.23, 4.52, 32.14], [-5.87, 1.87, 32.15], [-4.32, 0.85, 30.16], [-7.04, 0.25, 30.11], [-6.2, 4.65, 28.13], [-5.83, 2.02, 28.26], [-10.51, 5.04, 38.03], [-13.25, 4.5, 38.01], [-11.7, 3.45, 36.13], [-11.34, 0.79, 36.14], [-10.51, 5.04, 34.15], [-13.25, 4.5, 34.13], [-11.7, 3.41, 32.15], [-11.32, 0.76, 32.17], [-10.49, 4.98, 30.11], [-13.25, 4.5, 30.17], [-11.72, 3.45, 28.24], [-11.5, 0.8, 28.11], [-7.41, 2.91, 38.03], [-10.15, 2.38, 38.01], [-8.61, 1.32, 36.13], [-8.96, 3.98, 36.14], [-7.42, 2.91, 34.15], [-10.15, 2.38, 34.13], [-8.59, 1.31, 32.14], [-8.96, 3.97, 32.16], [-7.47, 2.91, 30.16], [-10.13, 2.33, 30.13], [-8.71, 1.08, 28.25], [-8.94, 3.75, 28.04], [-12.89, 1.85, 38.03], [-1.58, 1.32, 38.01], [-0.04, 0.26, 36.13], [-0.39, 2.91, 36.14], [-12.89, 1.85, 34.15], [-1.58, 1.32, 34.13], [-0.03, 0.26, 32.16], [-0.39, 2.91, 32.16], [-12.85, 1.81, 30.19], [-1.58, 1.32, 30.17], [-0.12, 0.15, 28.11], [-0.33, 2.84, 28.29]], "largest_force_eV_per_A": 0.058}, "run_times": ["structure search with the learned potential PET-MAD and D3 (192 atoms): 696 s on 16 vCPUs (AMD EPYC).", "r²SCAN+rVV10 potentials and edges of a bulk crystal in our DFT code (11 atoms): 5 s on 16 vCPUs (AMD EPYC).", "HSE06 band edges of a bulk crystal in our DFT code (11 atoms): 7 s on 16 vCPUs (AMD EPYC).", "r²SCAN+rVV10 relaxation of a slab in our DFT code, 5 runs (60 to 192 atoms): 35 to 1,225 s each on 16 vCPUs (AMD EPYC, Intel Xeon).", "r²SCAN+rVV10 single point of a slab in our DFT code, 5 runs (60 to 192 atoms): 65 to 416 s each on 16 vCPUs (AMD EPYC, Intel Xeon)."]}